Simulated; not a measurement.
{"formula": "Li5BrO6", "space_group": "C2/m", "property": "effective masses", "method": {"name": "r²SCAN without spin–orbit coupling or phonons, as the bare bands' conductivity masses, averaged over each edge's carriers at 300 K", "program": "The DFT code and BoltzTraP2 26.3.1", "known_error": "In our tests against HSE06 with spin–orbit coupling, r²SCAN's mean masses were 8% off for the electrons of 12 semiconductors and 13% off for the holes of nine, which were mostly too light."}, "notes": ["A carrier's mass is the harmonic mean over directions.", "The distance to the next band is the least at one k-point, among the states within 0.1 eV of the edge.", "Coordinates of k are in the reciprocal axes of the conventional cell.", "The remaining notes are on the crystal's structure and ground state.", "The gap in r²SCAN is typically 20 to 30% too narrow, by our tests."], "structure": {"cell": {"a": 5.034, "b": 8.633, "c": 4.971, "beta": 110.81}, "sites": [["Li", "2a", 0, 0, 0], ["Li", "4g", 0, 0.3396, 0], ["Li", "4h", 0, 0.1671, 0.5], ["Br", "2d", 0, 0.5, 0.5], ["O", "4i", 0.2816, 0, 0.7133], ["O", "8j", 0.2209, 0.3534, 0.7302]], "relaxed_in": "r²SCAN", "starting_structure": "a guess, made by putting other elements into another crystal's structure, and relaxing or resizing it with learned potentials"}, "values": {"electron_mass_mₑ": 0.94, "electron_masses_by_direction_mₑ": {"at 2° from [101]": 0.66, "along b": 0.96, "at 2° from [10−1]": 1.6}, "electron_density_of_states_mass_mₑ": 0.94, "effective_density_of_conduction_states_at_300_K_per_cm3": 2.3e+19, "conduction_bottom_at": "Γ", "distance_to_the_next_conduction_band_eV": 4.39, "hole_mass_mₑ": 2.5, "hole_masses_by_direction_mₑ": {"along b": 1.8, "at 9° from [101]": 2.0, "at 8° from [10−1]": 6.3}, "hole_density_of_states_mass_mₑ": 3.8, "effective_density_of_valence_states_at_300_K_per_cm3": 1.9e+20, "valence_top_at": "zone-boundary point k = (0, 1, 0)", "distance_to_the_next_valence_band_eV": 0.06}, "ground_state": {"method": "r²SCAN", "program": "dft", "energy_above_hull_meV_per_atom": 0, "magnetic_order": "none"}, "run_times": {"this_property": ["r²SCAN single point with band energies (12 atoms, 100 k-points, bands at 159 k-points): 6 s on 4 vCPUs (AMD EPYC).", "r²SCAN single point with band energies, 4 runs (12 atoms, 100 k-points): from 5 s (bands at 257 k-points) to 6 s (bands at 320 k-points) on 16 vCPUs (AMD EPYC), summing to 22 s.", "BoltzTraP2, band interpolation and Boltzmann transport (12 atoms, 4 bands, 678 irreducible k-points): 14 s on 4 vCPUs (Intel Xeon).", "Together these used 7.2 vCPU-minutes."]}}